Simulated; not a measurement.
{"formula": "ScBeB14", "space_group": "Imma", "property": "magnetic ground state among collinear orders", "method": {"name": "r²SCAN", "program": "dft", "known_error": "On metals with no moment on V to Ni or in an f shell in our tests, it told rightly whether a magnet has a net moment or is an antiferromagnet in 4 of 7, gave moments to 7 of 18 that have no magnetic order, and made weak magnets' moments several times too large. Its competing phases and elements may have used any of our builds. Put on one zero, their energies agreed within 0.13 meV per atom in nine of ten, but about one magnetic run in fifty ended in another state."}, "notes": ["The moments are spins alone, and a site's is that within a sphere whose radius is about 0.4 of its atom's shortest bond."], "caution": "Some of these results are doubtful; see the notes after them.", "values": {"magnetic_order": "antiferromagnetic", "kind_of_order_is_decided_in_this_method": false, "net_moment_μB_per_formula_unit": 0.0, "site_moments_μB": {"Sc": [0.21, -0.21]}, "list_of_orders": [{"order": "parallel spins", "energy_meV_per_magnetic_atom": -9.8}, {"order": "the ground state's order (spins opposed in all of the Sc–Sc pairs at 5.61 Å)", "energy_meV_per_magnetic_atom": -7.8}, {"order": "no moments", "energy_meV_per_magnetic_atom": 0}]}, "structure": {"cell": {"a": 5.747, "b": 10.212, "c": 8.095}, "sites": [["Sc", "4e", 0, 0.25, 0.6462], ["Be", "4c", 0.25, 0.25, 0.25], ["B", "8h", 0, 0.0917, 0.1696], ["B", "8h", 0, 0.1572, 0.3705], ["B", "8h", 0, 0.1668, 0.9664], ["B", "16j", 0.1616, 0.0609, 0.8381], ["B", "16j", 0.2474, 0.0819, 0.4533]], "relaxed_in": "r²SCAN", "starting_structure": "a guess, made by putting other elements into another crystal's structure, and relaxing or resizing it with learned potentials"}, "ground_state": {"method": "r²SCAN", "program": "dft", "energy_above_hull_meV_per_atom": 0}, "notes_on_the_results": {"notes": ["By their coarse meshes of k-points, the list's energies can be several meV off.", "The magnetic order is undecided, since the lowest states are too close to rank with confidence. One of them has a net moment of 0.4 μB per formula unit, and the values are for another. Spins are parallel out to 3.33 Å, and opposed in all of the Sc–Sc pairs at 5.63 Å and in none at 5.75 Å. The spins form alternating (010) layers, 5.1 Å apart. Only some starts reach its moments, and DFT often gives such a metal moments that the real one lacks, so this one's may not be real.", "This is the lowest state found from ten collinear starts. The list's distances and energies, per Sc, are from rougher runs with fewer k-points, on the structure relaxed from parallel spins. With the two compared states relaxed and with the full k-points, this state lies 1.8 meV per Sc below the state without moments."]}}